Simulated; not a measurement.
{"film": "amorphous Ga₂O₃", "defect": "one added O", "method": "Plane-wave PAW DFT in our DFT code, at the one k-point (¼, ¼, ¼) and at the film's own fixed lattice. r²SCAN found the structures, with the middle of a smooth cutoff at 330 eV in the searches and then at 540 eV. HSE06, DD-PBE0 and HISS are single points at those structures, at 510 eV. DD-PBE0 has 1/ε∞ = 0.307 of exact exchange, by the film's calculated ε∞, and HISS is a double range-separated hybrid. An even number of electrons was relaxed without spin, and then tested for a lower magnetic state in r²SCAN, but in the hybrids only at a peroxide's saddles with a narrow gap. \"HSE06, relaxed\" is no single point, but has each structure converged again in HSE06. At each charge DFT relaxed starting structures about the site. Where a first round of those gave a form of the wanted sort, with an even number of electrons, a learned potential proposed more. The lowest form of that sort was taken, which needn't be the lowest in the cell. Where hops were searched, it then settled, step by step, into any lower minimum that it reaches with its charge kept, either over less than 0.2 eV or, if that minimum is no hop away, by a way no higher than its lowest hop. The film wasn't annealed about it. At −2 the added O is an oxide ion like the rest, and is taken to be the one that is left over when all O are matched to the perfect film's sites by the least movement. At 0 two O are bonded, as a peroxide. The first starts lay within about 3.5 Å of the chosen O, and were followed wherever they relaxed to. The charge −1, which has one hole within 4.2 Å of the added O, was searched from their forms. A single hole counts as trapped if two atoms have at least 0.45 of its spin in r²SCAN, by Hirshfeld's moments. r²SCAN tends to spread a hole, and to distort the film too little about it. It may find none where a hybrid would, and the hybrids' single points may bind one too weakly. That, or a missed form, would make the correlation energy U too low. So a hole was also relaxed in HSE06 directly, with the metals pushed back from one O near the defect, and the spin set there. It began from r²SCAN's lowest minimum, or from the form with no hole, and r²SCAN's starts may include its result. In \"HSE06, relaxed\", levels and comparisons between sites take the lower of the two forms, unless that hole went over 4.2 Å away. Where it's over 0.1 eV the lower, those comparisons leave out the other methods' values that involve this charge, as a film's means always do. They leave out those values in every method where HSE06's hole didn't stay at the defect, and r²SCAN's lies over 0.2 eV above one that spread or went elsewhere. A hop moves the defect by over 1.5 Å, or changes which anions are bonded to each other. It keeps its charge all the way, and in r²SCAN has a barrier back of at least 0.15 eV. Ways on which the charge leaves for a band weren't aimed at, and don't count. An oxide ion often moves by pushing on the next, so any O within 3 Å of it may make that move. But where the spare's own place moves no more than 1.5 Å, it's called a rearrangement, and isn't ranked among the ion's hops. A peroxide's paths were searched without spin, so a lower one on which its two holes part would be missed. A hop's barrier is r²SCAN's highest saddle over the start, with no zero-point energy or correction for images. Where it has several, those within 0.1 eV of that one were tested too, and some lower ones, as where its prefactor is large. So was every saddle at which a peroxide's bond is over 1.6 Å long, or shared with a third O, as the hybrids raise those. Its rate adds the waiting time over any of them that lengthens the wait by a quarter or more in some method. An untested one may still be the slowest. A rate is along that one way, and counts no time in any minimum but the start. A hop's end may fall further. A single hop may be undone, so these aren't the activation energies of diffusion. Rates are from harmonic transition-state theory with quantum modes and no thermal expansion, times Skodje and Truhlar's tunnelling factor for a parabolic barrier. A prefactor is one saddle's rate divided by exp(−barrier/kT), so it includes the zero-point energy, which the barrier leaves out. Every method's rate has r²SCAN's prefactor, in which any other mode within 15 cm⁻¹ of zero counts as 15. A hop is a site's lowest of its sort in r²SCAN, even where the defect would sooner ionise. A site has no value where none of that sort was converged, and may have none where its search suggests a lower one, so those that have one needn't be typical. Nor has it one in a method in which the hop is shallow, with a filled level at its start or a counted saddle over the conduction edge or within 0.3 eV of it. Of a site's hops that end with the same sort of bonds among anions, only the lowest counts, and none does where a lower way was left unjoined. Two sites that lead to one form and hop count once. Each quantity is over the sites that have it in all the methods shown, if there are at least four, and a method that lacks over a fifth of its sites isn't shown. Any groups are by the metals about the defect's anion at the start.", "film's_making": "The film is modelled by 8 cubic, periodic and stoichiometric cells of 180 atoms, with no surface and no hydrogen of their own. A learned potential cooled each from a melt, at 10 K/ps from 1,900 to 700 K, at no pressure. r²SCAN relaxed the cells to zero pressure, though a cube keeps a shear stress of about 1 GPa, and aged them: it put a vacancy (neutral, and +2) or a proton at each O, or a hydride beside each metal atom, relaxed, undid that and relaxed again, and kept any form that was over 0.04 eV lower with no O–O or metal–metal bond. A wider search can still find lower ones. A sputtered or ALD film isn't made so, and its structure may differ.", "known_errors": {"hops": "At 14 sites of seven such defects in two compositions, r²SCAN's search was repeated with about twice the starts and paths. Two, of F and Cl in an O's place, found lower starts and hadn't ended. Of the others' 14 lowest barriers, eight stayed within 0.05 eV, and six fell, by 3 to 23%, so a lower hop is often missed. Converged again in cells four times as large, in r²SCAN at the lower cutoff, 13 barriers moved by 0.06 eV (root mean square; 4% of their mean), and one of them by about 20%. Another, which moves 26 atoms, didn't converge there. At the same structures, 94 r²SCAN barriers, none of them O₂'s, differed in VASP by 0.05 eV (root mean square; 4% of their mean), and the oxide ion's by 9%. Against the RPA at the same structures, 131 barriers of F, Cl, N₂ and the oxide ion differed by 8% in r²SCAN, 4% in HSE06, 5% in DD-PBE0 and 14% in HISS (root mean squares, over their mean of 1.3 eV). But 31 of a peroxide were on average 5% under the RPA's in r²SCAN, and 28% over it in HSE06, 33% in DD-PBE0 and 55% in HISS. These defects' prefactors weren't tested, and nor was the harmonic approximation."}, "lab_check": {"hops": "We know of no measured barrier or rate that is surely this defect's, so these values are unchecked."}, "density_g/cm³": 5.26, "sites": "16 in 8 cells, each an O that was chosen at random, apart from its cell's others", "sites_at_which_a_hop_was_found,_by_charge": {"−2": 16, "0": 16}, "the barrier of the lowest hop found at charge −2 (the spare oxide ion moves on), in eV": {"sites": 14, "mean": {"r²SCAN": 0.89, "HSE06": 0.94, "DD-PBE0": 0.98, "HISS": 1.05, "HSE06, relaxed": 0.94}, "standard_deviation": {"r²SCAN": 0.39, "HSE06": 0.4, "DD-PBE0": 0.41, "HISS": 0.45, "HSE06, relaxed": 0.4}, "least": {"r²SCAN": 0.45, "HSE06": 0.46, "DD-PBE0": 0.47, "HSE06, relaxed": 0.51}, "most": {"r²SCAN": 1.69, "HSE06": 1.75, "DD-PBE0": 1.77, "HISS": 1.89, "HSE06, relaxed": 1.76}, "HSE06's_mean_by_the_metals": {"Ga3": "0.98 at 8 sites", "Ga4": "0.93 at 4 sites"}}, "log10 of the rate per second of the lowest hop found at charge −2 (the spare oxide ion moves on), at 100 °C": {"sites": 14, "mean": {"r²SCAN": 1.4, "HSE06": 0.7, "DD-PBE0": 0.1, "HISS": -1.0, "HSE06, relaxed": 0.6}, "standard_deviation": {"r²SCAN": 5.4, "HSE06": 5.4, "DD-PBE0": 5.5, "HISS": 5.8, "HSE06, relaxed": 5.4}}, "log10 of the rate per second of the lowest hop found at charge −2 (the spare oxide ion moves on), at 250 °C": {"sites": 14, "mean": {"r²SCAN": 4.7, "HSE06": 4.2, "DD-PBE0": 3.9, "HISS": 3.1, "HSE06, relaxed": 4.2}, "standard_deviation": {"r²SCAN": 3.9, "HSE06": 3.9, "DD-PBE0": 3.9, "HISS": 4.2, "HSE06, relaxed": 3.9}}, "log10 of the rate per second of the lowest hop found at charge −2 (the spare oxide ion moves on), at 400 °C": {"sites": 14, "mean": {"r²SCAN": 6.6, "HSE06": 6.2, "DD-PBE0": 5.9, "HISS": 5.3, "HSE06, relaxed": 6.2}, "standard_deviation": {"r²SCAN": 3.0, "HSE06": 3.0, "DD-PBE0": 3.1, "HISS": 3.3, "HSE06, relaxed": 3.0}}, "the barrier of the lowest hop found at charge 0 (the O–O bond passes to another pair of O), in eV": {"sites": 14, "mean": {"r²SCAN": 1.07, "HSE06": 1.47, "DD-PBE0": 1.6, "HISS": 1.81, "HSE06, relaxed": 1.47}, "standard_deviation": {"r²SCAN": 0.22, "HSE06": 0.23, "DD-PBE0": 0.24, "HISS": 0.29, "HSE06, relaxed": 0.22}, "least": {"r²SCAN": 0.78, "HSE06": 1.18, "DD-PBE0": 1.32, "HISS": 1.46, "HSE06, relaxed": 1.18}, "most": {"r²SCAN": 1.58, "HSE06": 1.98, "DD-PBE0": 2.12, "HISS": 2.41, "HSE06, relaxed": 1.98}, "note": "At 14 of them, in some method and with electrons at the conduction edge, the defect may sooner change its charge."}, "log10 of the rate per second of the lowest hop found at charge 0 (the O–O bond passes to another pair of O), at 100 °C": {"sites": 14, "mean": {"r²SCAN": -1.0, "HSE06": -6.4, "DD-PBE0": -8.2, "HISS": -10.9, "HSE06, relaxed": -6.4}, "standard_deviation": {"r²SCAN": 2.9, "HSE06": 3.0, "DD-PBE0": 3.1, "HISS": 3.7, "HSE06, relaxed": 3.0}}, "log10 of the rate per second of the lowest hop found at charge 0 (the O–O bond passes to another pair of O), at 250 °C": {"sites": 14, "mean": {"r²SCAN": 3.1, "HSE06": -0.8, "DD-PBE0": -2.1, "HISS": -4.0, "HSE06, relaxed": -0.8}, "standard_deviation": {"r²SCAN": 2.1, "HSE06": 2.1, "DD-PBE0": 2.2, "HISS": 2.6, "HSE06, relaxed": 2.1}}, "log10 of the rate per second of the lowest hop found at charge 0 (the O–O bond passes to another pair of O), at 400 °C": {"sites": 14, "mean": {"r²SCAN": 5.3, "HSE06": 2.3, "DD-PBE0": 1.3, "HISS": -0.2, "HSE06, relaxed": 2.3}, "standard_deviation": {"r²SCAN": 1.7, "HSE06": 1.7, "DD-PBE0": 1.7, "HISS": 2.0, "HSE06, relaxed": 1.7}}}